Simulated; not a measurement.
{"material": "I4/mcm Ta₂Ni(101) on P-3m1 SrMg₂N₂(0001)", "family": "metals on semiconductors and insulators", "design": {"substrate": "SrMg2N2", "film": "Ta2Ni", "fit": 1}, "method": "One abrupt interface between two stoichiometric slabs in vacuum, at 0 K, with the film strained to the substrate. Indices are on the axes of each space group's standard setting. Each crystal was relaxed beforehand in r²SCAN+rVV10 in VASP. The learned potential PET-MAD ranked its faces and endings, and with D3 chose the arrangement, and but for magnetic metals and some other magnets set the film's thinning and inner displacements and each slab's far face, which DFT holds as they are. r²SCAN+rVV10 in our DFT code (PAW, 480 eV, dipole correction) relaxed up to 6 Å on each side of the interface, and the same atoms of each slab alone, for up to three pairs of endings. The values are those of the pair with the highest work of separation less the cost of its two cuts, which is the potential's less what the bare slabs gain in DFT. Band edges are those of the unstrained bulk crystals in HSE06, plus any spin–orbit shift from r²SCAN in VASP, lined up by the atoms' potentials in each slab's middle, and followed to the interface along any field there.", "check_against_measurements": {"summary": "The barriers were compared with published measurements on 249 pairs, whatever face was measured and with a pair's two barriers related by its measured gap, and were 0.45 eV off for electrons and 0.53 for holes (root mean square), with the largest misses on wide gaps. Their differences between two substrates under one metal beat predicting none, though for electrons only narrowly without the gaps of over 5 eV, but those between two metals on one substrate didn't: they were 0.44 eV off against 0.38, though 70% of those measured at 0.2 eV or more had the right sign. The works were compared with those of 62 pairs, mostly from liquid drops on ceramics or glass and then raised by 28% (the median by which the solid metals' calculated surface energies exceed their liquids' measured surface tensions), and were 0.76 J/m² too high on average, most of all on nitrides, SiC and diamond, and their differences were worse than predicting none (1.04 against 0.54 J/m²). The dipole is unchecked. Where two metals' barriers were calculated to differ by 0.65 eV or more, the measured difference was typically a third of that, so a ranking of metals is the calculation's, and may not hold in real contacts. The 25 electron barriers that were calculated at 0.6 eV or less, with 1.5 eV or more for holes, were 0.5 eV too low on average. About a fifth of the library was added after this comparison: most of its magnets, ordered alloys and semimetals, every crystal of over 24 atoms, and those with Pr, Nd or a noble gas. Eleven electron barriers with those metals, seven of them Cr's, were then 0.77 eV off, or 0.43 without Cr on BN, which was 2.2 eV too low. Three more were stopped unfinished.", "properties": {"electron barrier": {"bar": "missed, with an error in a change of substrate of 0.63 eV, against a bar of 0.40 and 1.31 for predicting no change", "least_change_taken_as_resolved": "0.65 eV"}, "hole barrier": {"bar": "missed, with an error in a change of substrate of 0.80 eV, against a bar of 0.40 and 1.71 for predicting no change", "least_change_taken_as_resolved": "0.8 eV"}}, "failed": {"a barrier's change between two metals on one substrate": "an error of 0.44 eV, against a bar of 0.40 and 0.38 for predicting no change", "work of separation": "an error in a change of 1.04 J/m², against a bar of 0.45 and 0.54 for predicting no change"}}, "known_limit": "Against measurements of liquid metals on crystals with a gap, this method's works of separation did worse than predicting no change. They are those of ideal, clean faces, and can be many times the measured ones, above all on diamond, SiC and nitrides.", "warnings": ["Nothing tests how far the two crystals would react in time, or whether this interface could be grown. Other faces, endings or oxygen contents can give very different values."], "substrate": {"formula": "SrMg2N2", "space_group": "P-3m1", "lattice_lengths_A": [3.603, 3.603, 6.334], "face": "(0001)", "cells_in_the_ending": 1, "outer_planes_before_relaxing": "Mg, N at 0.6 Å, Sr at 2.3 Å", "on_the_relaxed_bare_face": "each element's outermost atom lies at a depth of 0.0 Å for Mg, 0.6 Å for N and 2.3 Å for Sr", "hse06_gap_eV": 2.95, "r2scan_rvv10_gap_without_spin_orbit_coupling_eV": 2.42, "spin_orbit_coupling_included": true, "bare_ionisation_energy_eV": 3.93, "bare_electron_affinity_eV": 0.99}, "film": {"formula": "Ta2Ni", "space_group": "I4/mcm", "lattice_lengths_A": [6.167, 6.167, 4.831], "face": "(101)", "cells_in_the_ending": 1, "outer_planes_before_relaxing": "Ta, Ni at 0.3 Å, Ta at 0.7 Å, Ta at 1.9 Å", "on_the_relaxed_bare_face": "each element's outermost atom lies at a depth of 0.0 Å for Ta and 0.1 Å for Ni", "note": "The lattice lengths are the unstrained crystal's, and the bare levels the strained film's.", "bare_work_function_eV": 4.4}, "fit": "5 cells of Ta₂Ni(101) on 11 of SrMg₂N₂(0001), with [010] along [1-100], in 123.6 Å² and 270 atoms; the film is strained by +1.2% and +1.2% in the plane and −0.7% along its normal", "values": {"electron_barrier_eV": 0.83, "hole_barrier_eV": 2.12, "work_of_separation_J_per_m2": 2.56, "shortest_distance_across_A": 1.92, "interface_dipole_eV": 2.58}, "standard_errors": {"work_of_separation_J_per_m2": 0.09, "electron_barrier_eV": 0.35, "hole_barrier_eV": 0.35, "interface_dipole_eV": 0.81}, "definitions": {"electron_barrier_eV": "The substrate's conduction edge less the Fermi level.", "hole_barrier_eV": "The Fermi level less the substrate's valence edge.", "work_of_separation_J_per_m2": "The energy to part the interface into two relaxed slabs, with the film still strained.", "shortest_distance_across_A": "The shortest distance between an atom of the substrate and one of the film.", "interface_dipole_eV": "How far joining raises the film's levels against the substrate's, from where a common vacuum level puts them.", "standard_errors": "Rough allowances for tied endings, a field in a slab, charge in r²SCAN's bands or a semimetal's gap on the k-mesh. They aren't statistical, and leave out the method's own error."}, "search": ["the learned potential PET-MAD, with D3's dispersion, relaxed 48 placings of 3 pairs of endings, and has a work of separation of 2.84 J/m² for this one", "SrMg₂N₂ ends, before relaxing and in one cell of its face, in Mg, N at 0.6 Å, Sr at 2.3 Å", "Ta₂Ni ends, before relaxing and in one cell of its face, in Ta, Ni at 0.3 Å, Ta at 0.7 Å, Ta at 1.9 Å"], "other_endings": ["in the same DFT with Ta₂Ni ending in Ta, Ta at 1.2 Å, Ni at 1.6 Å, Ta at 1.9 Å, which ranks 0.03 J/m² behind: electron barrier 1.53 eV, hole barrier 1.42 eV, dipole +0.96 eV and work of separation 2.74 J/m², with a bare work function of 3.48 eV for Ta₂Ni and Ta–N nearest across (its joined cell's furthest atom, of Mg, moved 1.47 Å; less sure, for a rearranged joined cell and the start of a reaction or of mixing)", "in the same DFT with Ta₂Ni ending in Ni, Ta at 0.3 Å, Ta at 1.6 Å, Ni at 1.9 Å, which ranks 0.16 J/m² behind: electron barrier 0.97 eV, hole barrier 1.97 eV, dipole +2.02 eV and work of separation 2.61 J/m², with a bare work function of 3.98 eV for Ta₂Ni and Ni–N nearest across (its joined cell's furthest atom, of Mg, moved 1.81 Å; less sure, for a rearranged joined cell and the start of a reaction or of mixing)", "another pair of endings ties with the first, in this ranking or in the potential's alone, so its values could have come first"], "bonding": "shortest distance across 1.92 Å (Ta–N, the film's atom first); contacts within 1.17 times their covalent radii and 0.7 Å of both atoms' shortest: Ta–N 4.0 per nm² at 1.92–2.00 Å, Ni–Mg 7.3 per nm² at 2.44–3.05 Å, Ta–Mg 8.9 per nm² at 2.84–3.49 Å", "structure": {"cell_A": [[0.0, 6.24, 0.0], [-19.815, -3.12, 0.0], [0.0, 0.0, 44.8]], "symbols": "Mg N Sr N Mg Mg N Sr N Mg Mg N Sr N Mg Mg N Sr N Mg Mg N Sr N Mg Mg N Sr N Mg Mg N Sr N Mg Mg N Sr N Mg Mg N Sr N Mg Mg N Sr N Mg Mg N Sr N Mg Mg N Sr N Mg Mg N Sr N Mg Mg N Sr N Mg Mg N Sr N Mg Mg N Sr N Mg Mg N Sr N Mg Mg N Sr N Mg Mg N Sr N Mg Mg N Sr N Mg Mg N Sr N Mg Mg N Sr N Mg Mg N Sr N Mg Mg N Sr N Mg Mg N Sr N Mg Mg N Sr N Mg Mg N Sr N Mg Mg N Sr N Mg Mg N Sr N Mg Mg N Sr N Mg Mg N Sr N Mg Mg N Sr N Mg Mg N Sr N Mg Ta Ni Ta Ta Ni Ta Ta Ni Ta Ta Ni Ta Ta Ni Ta Ta Ni Ta Ta Ni Ta Ta Ni Ta Ta Ni Ta Ta Ni Ta Ta Ni Ta Ta Ni Ta Ta Ni Ta Ta Ni Ta Ta Ni Ta Ta Ni Ta Ta Ni Ta Ta Ni Ta Ta Ni Ta Ta Ni Ta Ta Ni Ta Ta Ni Ta Ta Ni Ta Ta Ni Ta Ta Ni Ta Ta Ni Ta Ta Ni Ta Ta Ni Ta Ta Ni Ta Ta Ni Ta Ta Ni Ta Ta Ni Ta Ta Ni Ta Ta Ni Ta Ta Ni Ta", "substrate_atoms": 165, "positions_from_the_learned_potential_A": [[-16.21, 1.04, 6.87], [-18.01, 2.08, 7.45], [-18.0, 0.01, 9.22], [-16.21, 1.04, 11.01], [-18.01, 2.08, 11.56], [-16.21, 1.04, 13.22], [-18.01, 2.08, 13.78], [-18.01, -0.0, 15.56], [-16.21, 1.04, 17.33], [-18.01, 2.08, 17.9], [-16.2, 1.04, 19.59], [-18.03, 2.06, 20.15], [-17.98, -0.05, 21.86], [-16.3, 1.07, 23.35], [-18.03, 1.72, 24.46], [-12.61, 1.04, 6.87], [-14.41, 2.08, 7.45], [-14.4, 0.01, 9.22], [-12.61, 1.04, 11.01], [-14.41, 2.08, 11.56], [-12.61, 1.04, 13.22], [-14.41, 2.08, 13.78], [-14.41, -0.0, 15.56], [-12.61, 1.04, 17.33], [-14.41, 2.08, 17.9], [-12.6, 1.02, 19.54], [-14.38, 2.09, 20.14], [-14.3, 0.06, 21.98], [-12.51, 0.69, 24.1], [-15.14, 2.39, 24.64], [-14.41, -2.08, 6.87], [-16.21, -1.04, 7.45], [-16.2, 3.13, 9.22], [-14.41, -2.08, 11.01], [-16.21, -1.04, 11.56], [-14.41, -2.08, 13.22], [-16.21, -1.04, 13.78], [-16.21, 3.12, 15.56], [-14.41, -2.08, 17.33], [-16.21, -1.04, 17.9], [-14.44, -2.05, 19.56], [-16.23, -1.04, 20.13], [-16.23, 3.14, 21.9], [-14.33, -2.13, 23.52], [-15.81, -0.77, 24.3], [-9.01, 1.04, 6.87], [-10.81, 2.08, 7.45], [-10.8, 0.01, 9.22], [-9.0, 1.04, 11.01], [-10.81, 2.08, 11.56], [-9.01, 1.04, 13.22], [-10.81, 2.08, 13.78], [-10.81, -0.0, 15.56], [-9.01, 1.04, 17.33], [-10.81, 2.08, 17.9], [-9.01, 1.06, 19.55], [-10.84, 2.07, 20.14], [-10.73, -0.02, 21.89], [-8.97, 1.12, 23.32], [-10.63, 1.87, 24.4], [-10.81, 4.16, 6.87], [-12.61, -1.04, 7.45], [-12.6, 3.13, 9.22], [-10.81, 4.16, 11.01], [-12.61, -1.04, 11.56], [-10.81, 4.16, 13.22], [-12.61, -1.04, 13.78], [-12.61, 3.12, 15.56], [-10.81, 4.16, 17.33], [-12.61, -1.04, 17.9], [-10.8, 4.16, 19.55], [-12.6, -1.06, 20.16], [-12.7, 3.08, 21.8], [-10.39, 4.12, 24.25], [-12.49, -1.53, 24.53], [-5.4, 1.04, 6.87], [-7.21, 2.08, 7.45], [-7.2, 0.01, 9.22], [-5.4, 1.04, 11.01], [-7.21, 2.08, 11.56], [-5.4, 1.04, 13.22], [-7.21, 2.08, 13.78], [-7.21, -0.0, 15.56], [-5.4, 1.04, 17.33], [-7.21, 2.08, 17.9], [-5.4, 1.05, 19.49], [-7.2, 2.09, 20.07], [-7.13, 0.06, 21.78], [-5.25, 0.93, 24.13], [-7.62, 2.35, 24.56], [-7.21, 4.16, 6.87], [-9.01, -1.04, 7.45], [-9.0, 3.13, 9.22], [-7.2, 4.16, 11.01], [-9.01, -1.04, 11.56], [-7.21, 4.16, 13.22], [-9.01, -1.04, 13.78], [-9.01, 3.12, 15.56], [-7.21, 4.16, 17.33], [-9.01, -1.04, 17.9], [-7.21, 4.16, 19.53], [-9.02, -1.02, 20.11], [-8.96, 3.18, 21.9], [-7.15, 4.17, 23.39], [-8.49, -0.68, 24.24], [-1.8, 1.04, 6.87], [-3.6, 2.08, 7.45], [-3.59, 0.01, 9.22], [-1.8, 1.04, 11.01], [-3.6, 2.08, 11.56], [-1.8, 1.04, 13.22], [-3.6, 2.08, 13.78], [-3.6, -0.0, 15.56], [-1.8, 1.04, 17.33], [-3.6, 2.08, 17.9], [-1.81, 1.08, 19.54], [-3.61, 2.08, 20.08], [-3.63, 0.01, 21.79], [-1.87, 1.01, 23.42], [-3.39, 2.29, 24.27], [-3.6, 4.16, 6.87], [-5.4, 5.2, 7.45], [-5.39, 3.13, 9.22], [-3.6, 4.16, 11.01], [-5.4, 5.2, 11.56], [-3.6, 4.16, 13.22], [-5.4, 5.2, 13.78], [-5.4, 3.12, 15.56], [-3.6, 4.16, 17.33], [-5.4, 5.2, 17.9], [-3.59, 4.15, 19.55], [-5.4, 5.21, 20.07], [-5.42, 3.12, 21.83], [-3.67, 4.19, 23.34], [-5.41, 4.85, 24.32], [-18.01, -2.08, 6.87], [-0.0, 2.08, 7.45], [-19.81, -3.11, 9.22], [-18.01, -2.08, 11.01], [-0.0, 2.08, 11.56], [-18.01, -2.08, 13.22], [-0.0, 2.08, 13.78], [0.0, 0.0, 15.56], [-18.01, -2.08, 17.33], [-0.0, 2.08, 17.9], [-18.02, -2.1, 19.54], [-19.8, -1.07, 20.15], [-0.12, 6.21, 21.81], [-17.81, -2.18, 24.23], [-0.18, 1.58, 24.54], [-0.0, 4.16, 6.87], [-1.8, 5.2, 7.45], [-1.79, 3.13, 9.22], [-19.81, 1.04, 11.01], [-1.8, 5.2, 11.56], [-0.0, 4.16, 13.22], [-1.8, 5.2, 13.78], [-1.8, 3.12, 15.56], [-0.0, 4.16, 17.33], [-1.8, 5.2, 17.9], [-0.0, 4.14, 19.54], [-1.77, 5.22, 20.12], [-1.75, 3.18, 22.0], [-0.12, 3.77, 24.14], [-2.64, 5.61, 24.53], [-12.83, -2.02, 37.93], [-14.45, -0.01, 37.8], [-12.07, 1.03, 37.32], [-10.51, -0.92, 36.27], [-16.02, 0.06, 35.9], [-13.63, -0.92, 35.59], [-12.06, 1.04, 34.38], [-9.62, 0.07, 34.05], [-15.12, 1.07, 33.69], [-13.57, -0.92, 32.52], [-11.14, 0.07, 32.17], [-12.68, 2.2, 31.83], [-15.08, 1.07, 30.64], [-12.67, 0.06, 30.29], [-10.23, 1.02, 29.98], [-12.67, 2.17, 28.8], [-14.19, 0.13, 28.38], [-11.83, -0.95, 28.08], [-10.19, 0.98, 27.13], [-15.75, 0.21, 26.55], [-12.99, 0.87, 25.98], [-8.87, 1.1, 37.93], [-10.49, 3.11, 37.8], [-8.11, 4.15, 37.32], [-6.55, 2.2, 36.27], [-12.05, 3.18, 35.9], [-9.67, 2.2, 35.59], [-8.09, 4.16, 34.38], [-5.66, 3.19, 34.05], [-11.16, 4.19, 33.69], [-9.61, 2.2, 32.52], [-7.18, 3.19, 32.17], [-8.72, -0.92, 31.83], [-11.12, 4.18, 30.65], [-8.7, 3.16, 30.28], [-6.28, 4.18, 29.96], [-8.7, -0.99, 28.76], [-10.27, 3.16, 28.43], [-7.8, 2.19, 28.03], [-6.32, 4.24, 27.06], [-12.01, 3.03, 26.61], [-9.87, 4.17, 26.17], [-4.91, 4.22, 37.93], [-6.53, -0.01, 37.8], [-4.14, 1.03, 37.32], [-2.58, 5.32, 36.27], [-8.09, 0.06, 35.9], [-5.71, 5.32, 35.59], [-4.13, 1.04, 34.38], [-1.69, 0.07, 34.05], [-7.2, 1.07, 33.69], [-5.64, 5.32, 32.52], [-3.22, 0.07, 32.17], [-4.76, 2.2, 31.83], [-7.15, 1.05, 30.63], [-4.73, 0.08, 30.26], [-2.33, 1.09, 29.94], [-4.72, 2.23, 28.71], [-6.26, 0.1, 28.39], [-3.82, 5.4, 28.0], [-2.28, 1.24, 26.97], [-7.86, 0.01, 26.57], [-5.34, 1.04, 26.05], [-0.95, 1.1, 37.93], [-2.57, 3.11, 37.8], [-0.18, 4.15, 37.32], [-18.43, -0.92, 36.27], [-4.13, 3.18, 35.9], [-1.75, 2.2, 35.59], [-0.17, 4.16, 34.38], [-17.55, 0.07, 34.05], [-3.23, 4.19, 33.69], [-1.68, 2.2, 32.52], [-19.07, 0.07, 32.17], [-0.79, 5.32, 31.83], [-3.21, 4.2, 30.61], [-0.78, 3.19, 30.29], [-18.16, 1.05, 30.02], [-0.78, 5.31, 28.78], [-2.26, 3.28, 28.34], [-19.67, -0.95, 28.09], [-18.05, 1.05, 27.24], [-3.88, 3.3, 26.51], [-0.79, 3.97, 25.97], [-16.8, 1.1, 37.93], [-18.42, 3.11, 37.8], [-16.03, -2.09, 37.32], [-14.47, 2.2, 36.27], [-0.16, 0.06, 35.9], [-17.6, 2.2, 35.59], [-16.02, -2.08, 34.38], [-13.58, 3.19, 34.05], [-19.08, -2.05, 33.69], [-17.53, 2.2, 32.52], [-15.11, 3.19, 32.17], [-16.65, -0.92, 31.83], [-19.05, -2.06, 30.66], [-16.62, 3.18, 30.3], [-14.21, -2.04, 29.95], [-16.6, -0.93, 28.79], [-18.15, 3.21, 28.46], [-15.66, 2.3, 28.05], [-14.32, -1.86, 26.9], [-19.76, 3.07, 26.6], [-17.48, -2.04, 26.18]], "relaxed_positions_A": [[-16.21, 1.04, 6.87], [-18.01, 2.08, 7.45], [-18.0, 0.01, 9.22], [-16.21, 1.04, 11.01], [-18.01, 2.08, 11.56], [-16.21, 1.04, 13.22], [-18.01, 2.08, 13.78], [-18.01, 0.0, 15.56], [-16.21, 1.04, 17.33], [-18.01, 2.08, 17.9], [-16.2, 1.03, 19.6], [-18.03, 2.06, 20.15], [-17.98, -0.07, 21.9], [-16.28, 1.07, 23.31], [-17.97, 1.74, 24.44], [-12.61, 1.04, 6.87], [-14.41, 2.08, 7.45], [-14.4, 0.01, 9.22], [-12.61, 1.04, 11.01], [-14.41, 2.08, 11.56], [-12.61, 1.04, 13.22], [-14.41, 2.08, 13.78], [-14.41, 0.0, 15.56], [-12.61, 1.04, 17.33], [-14.41, 2.08, 17.9], [-12.6, 1.02, 19.55], [-14.38, 2.09, 20.13], [-14.3, 0.05, 21.97], [-12.51, 0.74, 24.09], [-15.11, 2.38, 24.62], [-14.41, -2.08, 6.87], [-16.21, -1.04, 7.45], [-16.2, 3.13, 9.22], [-14.41, -2.08, 11.01], [-16.21, -1.04, 11.56], [-14.41, -2.08, 13.22], [-16.21, -1.04, 13.78], [-16.21, 3.12, 15.56], [-14.41, -2.08, 17.33], [-16.21, -1.04, 17.9], [-14.43, -2.06, 19.57], [-16.23, -1.04, 20.12], [-16.24, 3.14, 21.91], [-14.33, -2.12, 23.5], [-15.77, -0.75, 24.32], [-9.01, 1.04, 6.87], [-10.81, 2.08, 7.45], [-10.8, 0.01, 9.22], [-9.0, 1.04, 11.01], [-10.81, 2.08, 11.56], [-9.01, 1.04, 13.22], [-10.81, 2.08, 13.78], [-10.81, 0.0, 15.56], [-9.01, 1.04, 17.33], [-10.81, 2.08, 17.9], [-9.01, 1.05, 19.57], [-10.84, 2.07, 20.14], [-10.72, -0.03, 21.92], [-8.98, 1.11, 23.3], [-10.63, 1.88, 24.38], [-10.81, 4.16, 6.87], [-12.61, -1.04, 7.45], [-12.6, 3.13, 9.22], [-10.81, 4.16, 11.01], [-12.61, -1.04, 11.56], [-10.81, 4.16, 13.22], [-12.61, -1.04, 13.78], [-12.61, 3.12, 15.56], [-10.81, 4.16, 17.33], [-12.61, -1.04, 17.9], [-10.8, 4.15, 19.56], [-12.6, -1.06, 20.15], [-12.71, 3.07, 21.83], [-10.41, 4.12, 24.24], [-12.51, -1.51, 24.54], [-5.4, 1.04, 6.87], [-7.21, 2.08, 7.45], [-7.2, 0.01, 9.22], [-5.4, 1.04, 11.01], [-7.21, 2.08, 11.56], [-5.4, 1.04, 13.22], [-7.21, 2.08, 13.78], [-7.21, 0.0, 15.56], [-5.4, 1.04, 17.33], [-7.21, 2.08, 17.9], [-5.4, 1.05, 19.5], [-7.2, 2.08, 20.08], [-7.13, 0.05, 21.82], [-5.23, 0.93, 24.1], [-7.66, 2.36, 24.58], [-7.21, 4.16, 6.87], [-9.01, -1.04, 7.45], [-9.0, 3.13, 9.22], [-7.2, 4.16, 11.01], [-9.01, -1.04, 11.56], [-7.21, 4.16, 13.22], [-9.01, -1.04, 13.78], [-9.01, 3.12, 15.56], [-7.21, 4.16, 17.33], [-9.01, -1.04, 17.9], [-7.2, 4.16, 19.54], [-9.02, -1.03, 20.11], [-8.96, 3.17, 21.91], [-7.15, 4.18, 23.39], [-8.48, -0.68, 24.27], [-1.8, 1.04, 6.87], [-3.6, 2.08, 7.45], [-3.59, 0.01, 9.22], [-1.8, 1.04, 11.01], [-3.6, 2.08, 11.56], [-1.8, 1.04, 13.22], [-3.6, 2.08, 13.78], [-3.6, 0.0, 15.56], [-1.8, 1.04, 17.33], [-3.6, 2.08, 17.9], [-1.81, 1.07, 19.56], [-3.61, 2.08, 20.08], [-3.64, 0.02, 21.81], [-1.88, 1.03, 23.41], [-3.37, 2.33, 24.28], [-3.6, 4.16, 6.87], [-5.4, 5.2, 7.45], [-5.39, 3.13, 9.22], [-3.6, 4.16, 11.01], [-5.4, 5.2, 11.56], [-3.6, 4.16, 13.22], [-5.4, 5.2, 13.78], [-5.4, 3.12, 15.56], [-3.6, 4.16, 17.33], [-5.4, 5.2, 17.9], [-3.59, 4.15, 19.57], [-5.41, 5.21, 20.07], [-5.42, 3.1, 21.86], [-3.67, 4.2, 23.32], [-5.41, 4.85, 24.31], [-18.01, -2.08, 6.87], [-0.0, 2.08, 7.45], [-19.81, -3.11, 9.22], [-18.01, -2.08, 11.01], [0.0, 2.08, 11.56], [-18.01, -2.08, 13.22], [0.0, 2.08, 13.78], [0.0, 0.0, 15.56], [-18.01, -2.08, 17.33], [0.0, 2.08, 17.9], [-18.02, -2.1, 19.55], [-19.8, -1.06, 20.15], [-0.13, 6.2, 21.87], [-17.84, -2.21, 24.22], [-0.2, 1.61, 24.55], [-0.0, 4.16, 6.87], [-1.8, 5.2, 7.45], [-1.79, 3.13, 9.22], [-19.81, 1.04, 11.01], [-1.8, 5.2, 11.56], [0.0, 4.16, 13.22], [-1.8, 5.2, 13.78], [-1.8, 3.12, 15.56], [0.0, 4.16, 17.33], [-1.8, 5.2, 17.9], [0.0, 4.14, 19.55], [-1.77, 5.21, 20.12], [-1.76, 3.18, 21.99], [-0.07, 3.82, 24.11], [-2.66, 5.61, 24.54], [-12.86, -2.01, 37.95], [-14.48, -0.01, 37.81], [-12.09, 1.04, 37.34], [-10.53, -0.92, 36.28], [-16.04, 0.07, 35.92], [-13.66, -0.91, 35.6], [-12.08, 1.05, 34.39], [-9.64, 0.08, 34.06], [-15.15, 1.08, 33.7], [-13.59, -0.91, 32.53], [-11.17, 0.08, 32.18], [-12.71, 2.21, 31.84], [-15.1, 1.09, 30.65], [-12.68, 0.07, 30.31], [-10.23, 1.02, 29.97], [-12.66, 2.15, 28.79], [-14.19, 0.13, 28.42], [-11.8, -0.95, 28.12], [-10.19, 0.98, 27.08], [-15.73, 0.22, 26.56], [-13.01, 0.87, 25.98], [-8.9, 1.11, 37.95], [-10.52, 3.11, 37.81], [-8.13, 4.16, 37.34], [-6.57, 2.2, 36.28], [-12.08, 3.19, 35.92], [-9.7, 2.21, 35.6], [-8.12, 4.17, 34.39], [-5.68, 3.2, 34.06], [-11.18, 4.2, 33.7], [-9.63, 2.21, 32.53], [-7.21, 3.2, 32.18], [-8.75, -0.91, 31.84], [-11.13, 4.18, 30.66], [-8.7, 3.18, 30.29], [-6.27, 4.2, 29.94], [-8.71, -0.98, 28.75], [-10.26, 3.15, 28.45], [-7.8, 2.2, 28.04], [-6.34, 4.3, 27.04], [-12.01, 3.06, 26.61], [-9.88, 4.14, 26.17], [-4.93, 4.23, 37.95], [-6.55, -0.01, 37.81], [-4.17, 1.04, 37.34], [-2.61, 5.32, 36.28], [-8.12, 0.07, 35.92], [-5.73, 5.33, 35.6], [-4.15, 1.05, 34.39], [-1.72, 0.08, 34.06], [-7.22, 1.08, 33.7], [-5.67, 5.33, 32.53], [-3.24, 0.08, 32.18], [-4.78, 2.21, 31.84], [-7.16, 1.08, 30.64], [-4.74, 0.1, 30.27], [-2.33, 1.1, 29.91], [-4.72, 2.25, 28.69], [-6.25, 0.13, 28.41], [-3.81, 5.4, 28.05], [-2.28, 1.27, 26.96], [-7.82, 0.07, 26.56], [-5.35, 1.04, 26.02], [-0.97, 1.11, 37.95], [-2.59, 3.11, 37.81], [-0.21, 4.16, 37.34], [-18.46, -0.92, 36.28], [-4.15, 3.19, 35.92], [-1.77, 2.21, 35.6], [-0.19, 4.17, 34.39], [-17.57, 0.08, 34.06], [-3.26, 4.2, 33.7], [-1.7, 2.21, 32.53], [-19.09, 0.08, 32.18], [-0.82, 5.33, 31.84], [-3.22, 4.21, 30.64], [-0.79, 3.21, 30.3], [-18.16, 1.06, 30.01], [-0.76, 5.31, 28.78], [-2.26, 3.3, 28.36], [-19.66, -0.95, 28.13], [-18.05, 1.05, 27.2], [-3.9, 3.36, 26.52], [-0.76, 4.0, 25.93], [-16.82, 1.11, 37.95], [-18.44, 3.11, 37.81], [-16.06, -2.08, 37.34], [-14.5, 2.2, 36.28], [-0.19, 0.07, 35.92], [-17.62, 2.21, 35.6], [-16.04, -2.07, 34.39], [-13.61, 3.2, 34.06], [-19.11, -2.04, 33.7], [-17.56, 2.21, 32.53], [-15.13, 3.2, 32.18], [-16.67, -0.91, 31.84], [-19.06, -2.05, 30.67], [-16.62, 3.2, 30.3], [-14.21, -2.04, 29.94], [-16.61, -0.92, 28.77], [-18.13, 3.21, 28.46], [-15.64, 2.3, 28.06], [-14.29, -1.86, 26.9], [-19.77, 3.1, 26.59], [-17.5, -2.07, 26.16]], "largest_force_eV_per_A": 0.054}, "run_times": ["structure search with the learned potential PET-MAD and D3 (270 atoms): 700 s on 16 vCPUs (AMD EPYC).", "r²SCAN+rVV10 potentials and edges of a bulk crystal in our DFT code (5 atoms): 6 s on 16 vCPUs (AMD EPYC).", "HSE06 band edges of a bulk crystal in our DFT code (5 atoms): 9 s on 16 vCPUs (Intel Xeon).", "r²SCAN+rVV10 relaxation of a slab in our DFT code, 3 runs (270 atoms): 900 to 1,900 s each on 60 vCPUs (AMD EPYC, Intel Xeon).", "r²SCAN+rVV10 single point of a slab in our DFT code, 3 runs (270 atoms): 433 to 868 s each on 60 vCPUs (AMD EPYC, Intel Xeon).", "r²SCAN+rVV10 relaxation of a slab in our DFT code, 4 runs (105 to 165 atoms): 343 to 2,796 s each on 16 vCPUs (Intel Xeon).", "r²SCAN+rVV10 single point of a slab in our DFT code, 4 runs (105 to 165 atoms): 138 to 1,387 s each on 16 vCPUs (Intel Xeon)."]}